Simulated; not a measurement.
{"material": "P4/mmm NbRu(110) on C2/c SrAl₄O₇(001)", "family": "metals on semiconductors and insulators", "design": {"substrate": "SrAl4O7", "film": "NbRu", "fit": 1}, "method": "One abrupt interface between two stoichiometric slabs in vacuum, at 0 K, with the film strained to the substrate. Indices are on the axes of each space group's standard setting. Each crystal was relaxed beforehand in r²SCAN+rVV10 in VASP. The learned potential PET-MAD ranked its faces and endings, and with D3 chose the arrangement, and but for magnetic metals and some other magnets set the film's thinning and inner displacements and each slab's far face, which DFT holds as they are. r²SCAN+rVV10 in our DFT code (PAW, 480 eV, dipole correction) relaxed up to 6 Å on each side of the interface, and the same atoms of each slab alone, for up to three pairs of endings. The values are those of the pair with the highest work of separation less the cost of its two cuts, which is the potential's less what the bare slabs gain in DFT. Band edges are those of the unstrained bulk crystals in HSE06, plus any spin–orbit shift from r²SCAN in VASP, lined up by the atoms' potentials in each slab's middle, and followed to the interface along any field there.", "check_against_measurements": {"summary": "The barriers were compared with published measurements on 249 pairs, whatever face was measured and with a pair's two barriers related by its measured gap, and were 0.45 eV off for electrons and 0.53 for holes (root mean square), with the largest misses on wide gaps. Their differences between two substrates under one metal beat predicting none, though for electrons only narrowly without the gaps of over 5 eV, but those between two metals on one substrate didn't: they were 0.44 eV off against 0.38, though 70% of those measured at 0.2 eV or more had the right sign. The works were compared with those of 62 pairs, mostly from liquid drops on ceramics or glass and then raised by 28% (the median by which the solid metals' calculated surface energies exceed their liquids' measured surface tensions), and were 0.76 J/m² too high on average, most of all on nitrides, SiC and diamond, and their differences were worse than predicting none (1.04 against 0.54 J/m²). The dipole is unchecked. Where two metals' barriers were calculated to differ by 0.65 eV or more, the measured difference was typically a third of that, so a ranking of metals is the calculation's, and may not hold in real contacts. The 25 electron barriers that were calculated at 0.6 eV or less, with 1.5 eV or more for holes, were 0.5 eV too low on average. About a fifth of the library was added after this comparison: most of its magnets, ordered alloys and semimetals, every crystal of over 24 atoms, and those with Pr, Nd or a noble gas. Eleven electron barriers with those metals, seven of them Cr's, were then 0.77 eV off, or 0.43 without Cr on BN, which was 2.2 eV too low. Three more were stopped unfinished.", "properties": {"electron barrier": {"bar": "missed, with an error in a change of substrate of 0.63 eV, against a bar of 0.40 and 1.31 for predicting no change", "least_change_taken_as_resolved": "0.65 eV"}, "hole barrier": {"bar": "missed, with an error in a change of substrate of 0.80 eV, against a bar of 0.40 and 1.71 for predicting no change", "least_change_taken_as_resolved": "0.8 eV"}}, "failed": {"a barrier's change between two metals on one substrate": "an error of 0.44 eV, against a bar of 0.40 and 0.38 for predicting no change", "work of separation": "an error in a change of 1.04 J/m², against a bar of 0.45 and 0.54 for predicting no change"}}, "known_limit": "Against measurements of liquid metals on crystals with a gap, this method's works of separation did worse than predicting no change. They are those of ideal, clean faces, and can be many times the measured ones, above all on diamond, SiC and nitrides.", "warnings": ["Nothing tests how far the two crystals would react in time, or whether this interface could be grown. Other faces, endings or oxygen contents can give very different values."], "caution": "Some of these results are doubtful; see the notes after them.", "substrate": {"formula": "SrAl4O7", "space_group": "C2/c", "lattice_lengths_A": [13.008, 9.011, 5.534], "face": "(001)", "cells_in_the_ending": 1, "outer_planes_before_relaxing": "O₂, AlO at 0.7 Å, SrAl₂O at 1.1 Å, AlO at 1.4 Å", "on_the_relaxed_bare_face": "each element's outermost atom lies at a depth of 0.0 Å for O, 0.6 Å for Sr and 0.7 Å for Al", "hse06_gap_eV": 5.59, "r2scan_rvv10_gap_without_spin_orbit_coupling_eV": 4.42, "spin_orbit_coupling_included": true, "bare_ionisation_energy_eV": 7.28, "bare_electron_affinity_eV": 1.69}, "film": {"formula": "NbRu", "space_group": "P4/mmm", "lattice_lengths_A": [3.039, 3.039, 3.399], "face": "(110)", "cells_in_the_ending": 1, "outer_planes_before_relaxing": "NbRu, NbRu at 2.1 Å", "on_the_relaxed_bare_face": "each element's outermost atom lies at a depth of 0.0 Å for Nb and 0.3 Å for Ru", "note": "The lattice lengths are the unstrained crystal's, and the bare levels the strained film's.", "bare_work_function_eV": 4.48}, "fit": "4 cells of NbRu(110) on 1 of SrAl₄O₇(001), with [1-1-2] along [1-10], in 58.6 Å² and 132 atoms; the film is strained by +4.9% and −4.3% in the plane and +0.6% along its normal", "values": {"electron_barrier_eV": 1.55, "hole_barrier_eV": 4.04, "work_of_separation_J_per_m2": 2.21, "shortest_distance_across_A": 2.06, "interface_dipole_eV": 1.24}, "standard_errors": {}, "definitions": {"electron_barrier_eV": "The substrate's conduction edge less the Fermi level.", "hole_barrier_eV": "The Fermi level less the substrate's valence edge.", "work_of_separation_J_per_m2": "The energy to part the interface into two relaxed slabs, with the film still strained.", "shortest_distance_across_A": "The shortest distance between an atom of the substrate and one of the film.", "interface_dipole_eV": "How far joining raises the film's levels against the substrate's, from where a common vacuum level puts them."}, "search": ["the learned potential PET-MAD, with D3's dispersion, relaxed 32 placings, and has a work of separation of 2.43 J/m² for this one", "SrAl₄O₇ ends, before relaxing and in one cell of its face, in O₂, AlO at 0.7 Å, SrAl₂O at 1.1 Å, AlO at 1.4 Å", "NbRu ends, before relaxing and in one cell of its face, in NbRu, NbRu at 2.1 Å"], "other_endings": [], "bonding": "shortest distance across 2.06 Å (Nb–O, the film's atom first); contacts within 1.17 times their covalent radii and 0.7 Å of both atoms' shortest: Nb–O 6.8 per nm² at 2.06–2.29 Å, Ru–O 3.4 per nm² at 2.29–2.31 Å, Ru–Al 5.1 per nm² at 2.69–3.07 Å, Nb–Al 1.7 per nm² at 2.86 Å, Ru–Sr 1.7 per nm² at 3.39 Å", "structure": {"cell_A": [[7.912, 0.0, 0.0], [2.78, 7.408, 0.0], [0.0, 0.0, 44.8]], "symbols": "O O O Al Al Sr O Al Al O O O O O O Al Al Sr O Al Al O O O O O O Al Al Sr O Al Al O O O O O O Al Al Sr O Al Al O O O O O O Al Al Sr O Al Al O O O O O O Al Al Sr O Al Al O O O O O O Al Al Sr O Al Al O O O Nb Ru Nb Ru Nb Ru Nb Ru Nb Ru Nb Ru Nb Ru Nb Ru Nb Ru Nb Ru Nb Ru Nb Ru Nb Ru Nb Ru Nb Ru Nb Ru Nb Ru Nb Ru Nb Ru Nb Ru Nb Ru Nb Ru Nb Ru Nb Ru", "substrate_atoms": 84, "positions_from_the_learned_potential_A": [[5.51, 3.32, 7.23], [0.53, 1.31, 7.39], [4.46, 6.04, 7.74], [1.6, 2.3, 8.18], [8.68, 5.45, 8.64], [5.15, 1.32, 8.0], [9.41, 6.73, 7.82], [3.2, 7.11, 8.03], [5.34, 4.66, 8.24], [1.52, 3.93, 8.59], [6.95, 5.38, 8.88], [2.77, 1.57, 9.23], [4.82, 4.06, 9.88], [3.34, 7.3, 9.92], [6.14, 1.51, 10.33], [2.12, 0.54, 10.51], [7.03, 5.62, 10.64], [2.61, 3.8, 10.83], [8.83, 5.98, 10.48], [6.98, 0.09, 10.83], [5.64, 3.02, 11.0], [6.07, 6.9, 11.23], [6.92, 4.13, 11.6], [1.73, 1.63, 11.85], [4.56, 2.73, 12.35], [7.34, 0.22, 12.62], [2.95, 4.88, 13.0], [0.64, 1.4, 13.19], [7.2, 4.34, 13.35], [3.81, 0.55, 13.43], [8.05, 5.86, 13.43], [9.77, 6.11, 13.51], [4.13, 3.82, 13.67], [7.98, 2.88, 13.86], [5.67, 4.54, 14.25], [1.51, 0.62, 14.51], [3.53, 2.87, 15.01], [10.07, 6.36, 15.27], [4.98, 0.61, 15.66], [3.69, 7.08, 15.85], [5.96, 4.78, 16.01], [1.23, 2.94, 16.09], [7.68, 5.04, 16.09], [8.53, 6.56, 16.17], [4.39, 2.09, 16.33], [4.87, 6.02, 16.52], [5.61, 3.27, 16.91], [0.48, 0.76, 17.17], [3.3, 1.86, 17.67], [8.86, 6.75, 17.93], [1.69, 4.01, 18.32], [7.3, 0.53, 18.51], [5.94, 3.46, 18.67], [5.33, 7.09, 18.75], [6.79, 4.98, 18.75], [8.51, 5.24, 18.83], [2.87, 2.94, 18.99], [6.72, 2.01, 19.18], [4.41, 3.67, 19.57], [3.03, 7.16, 19.83], [2.3, 2.02, 20.35], [8.79, 5.51, 20.61], [6.47, 7.14, 21.13], [2.42, 6.21, 21.17], [4.69, 3.92, 21.3], [7.87, 2.08, 21.36], [6.37, 4.25, 21.51], [7.31, 5.71, 21.61], [3.15, 1.27, 21.7], [3.58, 5.11, 21.83], [4.44, 2.42, 22.25], [9.98, 7.29, 22.51], [1.97, 1.07, 22.99], [7.72, 5.92, 23.39], [8.32, 3.26, 23.4], [8.95, 7.14, 23.9], [4.74, 2.64, 24.03], [4.3, 6.26, 23.85], [5.65, 4.14, 24.36], [7.45, 4.4, 24.36], [1.51, 2.24, 24.25], [5.57, 1.22, 24.54], [3.1, 2.93, 24.62], [9.96, 6.58, 25.31], [4.34, 6.24, 37.57], [4.28, 3.45, 37.39], [0.27, 0.68, 35.4], [2.99, 5.3, 35.39], [4.33, 6.23, 33.19], [9.62, 7.16, 33.2], [0.25, 0.65, 31.07], [3.01, 5.25, 31.03], [4.34, 6.23, 28.85], [9.83, 7.31, 28.81], [0.29, 0.68, 26.55], [3.14, 5.26, 26.87], [1.66, 4.38, 37.57], [1.61, 1.6, 37.39], [8.29, 6.23, 35.4], [8.23, 3.45, 35.39], [1.65, 4.38, 33.19], [6.95, 5.31, 33.2], [8.3, 6.23, 30.93], [8.23, 3.42, 31.04], [9.49, 4.48, 28.81], [6.78, 5.13, 28.85], [8.33, 6.15, 26.79], [8.26, 3.34, 26.76], [6.9, 2.53, 37.57], [9.63, 7.15, 37.39], [5.62, 4.38, 35.4], [5.56, 1.6, 35.39], [6.89, 2.53, 33.19], [4.27, 3.45, 33.2], [5.63, 4.39, 31.07], [5.55, 1.64, 31.03], [6.89, 2.5, 28.8], [4.24, 3.41, 28.86], [5.63, 4.39, 26.56], [5.46, 1.69, 26.8], [4.23, 0.68, 37.57], [6.96, 5.3, 37.39], [2.94, 2.53, 35.4], [5.67, 7.15, 35.39], [4.22, 0.67, 33.19], [1.6, 1.6, 33.2], [2.93, 2.53, 31.02], [5.66, 7.18, 31.05], [4.3, 0.56, 28.85], [1.66, 1.65, 28.89], [2.97, 2.51, 26.64], [5.65, 7.15, 26.87]], "relaxed_positions_A": [[5.51, 3.32, 7.23], [0.53, 1.31, 7.39], [4.46, 6.04, 7.74], [1.6, 2.3, 8.18], [8.68, 5.45, 8.64], [5.15, 1.32, 8.0], [9.41, 6.73, 7.82], [3.2, 7.11, 8.03], [5.34, 4.66, 8.24], [1.52, 3.93, 8.59], [6.95, 5.38, 8.88], [2.77, 1.57, 9.23], [4.82, 4.06, 9.88], [3.34, 7.3, 9.92], [6.14, 1.51, 10.33], [2.12, 0.54, 10.51], [7.03, 5.62, 10.64], [2.61, 3.8, 10.83], [8.83, 5.98, 10.48], [6.98, 0.09, 10.83], [5.64, 3.02, 11.0], [6.07, 6.9, 11.23], [6.92, 4.13, 11.6], [1.73, 1.63, 11.85], [4.56, 2.73, 12.35], [7.34, 0.22, 12.62], [2.95, 4.88, 13.0], [0.64, 1.4, 13.19], [7.2, 4.34, 13.35], [3.81, 0.55, 13.43], [8.05, 5.86, 13.43], [9.77, 6.11, 13.51], [4.13, 3.82, 13.67], [7.98, 2.88, 13.86], [5.67, 4.54, 14.25], [1.51, 0.62, 14.51], [3.53, 2.87, 15.01], [10.07, 6.36, 15.27], [4.98, 0.61, 15.66], [3.69, 7.08, 15.85], [5.96, 4.78, 16.01], [1.23, 2.94, 16.09], [7.68, 5.04, 16.09], [8.53, 6.56, 16.17], [4.39, 2.09, 16.33], [4.87, 6.02, 16.52], [5.61, 3.27, 16.91], [0.48, 0.76, 17.17], [3.3, 1.86, 17.67], [8.86, 6.75, 17.93], [1.69, 4.01, 18.32], [7.3, 0.53, 18.51], [5.94, 3.46, 18.67], [5.33, 7.09, 18.75], [6.79, 4.98, 18.75], [8.51, 5.24, 18.83], [2.87, 2.94, 18.99], [6.72, 2.01, 19.18], [4.41, 3.67, 19.57], [3.02, 7.15, 19.83], [2.31, 1.98, 20.32], [8.79, 5.49, 20.61], [6.51, 7.13, 21.09], [2.41, 6.21, 21.18], [4.7, 3.91, 21.31], [7.88, 2.06, 21.38], [6.39, 4.23, 21.49], [7.32, 5.69, 21.62], [3.16, 1.25, 21.68], [3.59, 5.12, 21.82], [4.42, 2.41, 22.24], [9.95, 7.28, 22.52], [1.97, 1.03, 22.94], [7.73, 5.88, 23.39], [8.3, 3.19, 23.43], [8.92, 7.12, 23.92], [4.7, 2.63, 24.03], [4.25, 6.25, 23.88], [5.62, 4.13, 24.37], [7.44, 4.36, 24.39], [1.49, 2.13, 24.26], [5.51, 1.21, 24.54], [3.06, 2.9, 24.61], [9.94, 6.6, 25.33], [4.29, 6.36, 37.58], [4.23, 3.57, 37.4], [0.22, 0.8, 35.41], [2.94, 5.42, 35.4], [4.28, 6.35, 33.2], [9.57, 7.28, 33.21], [0.24, 0.79, 31.05], [3.14, 5.53, 31.06], [4.36, 6.33, 28.82], [9.87, 7.35, 28.89], [0.23, 0.76, 26.55], [3.11, 5.3, 26.88], [1.61, 4.5, 37.58], [1.56, 1.72, 37.4], [8.24, 6.35, 35.41], [8.18, 3.57, 35.4], [1.6, 4.5, 33.2], [6.9, 5.43, 33.21], [8.31, 6.22, 30.92], [7.98, 3.41, 31.04], [9.46, 4.54, 28.97], [6.74, 5.16, 28.88], [8.36, 6.21, 26.95], [8.2, 3.4, 26.79], [6.85, 2.65, 37.58], [9.58, 7.27, 37.4], [5.57, 4.5, 35.41], [5.51, 1.72, 35.4], [6.84, 2.65, 33.2], [4.22, 3.57, 33.21], [5.55, 4.47, 31.04], [5.43, 1.68, 31.06], [6.82, 2.53, 28.76], [4.21, 3.49, 28.88], [5.59, 4.45, 26.56], [5.33, 1.72, 26.79], [4.18, 0.8, 37.58], [6.91, 5.42, 37.4], [2.89, 2.65, 35.41], [5.62, 7.27, 35.4], [4.17, 0.79, 33.2], [1.55, 1.72, 33.21], [2.81, 2.75, 31.02], [5.68, 7.32, 31.08], [4.28, 0.64, 28.86], [1.64, 1.72, 28.9], [2.91, 2.67, 26.65], [5.59, 7.21, 26.84]], "largest_force_eV_per_A": 0.066}, "notes_on_the_results": {"warnings": ["Alone, the slab of SrAl₄O₇ has states deep in its gap, as a face that isn't fully reconstructed does. Its bare levels, the dipole and the work may therefore be far from a real surface's, and so may the line-up where the crystals hardly bond."]}, "run_times": ["structure search with the learned potential PET-MAD and D3 (132 atoms): 305 s on 16 vCPUs (AMD EPYC).", "r²SCAN+rVV10 potentials and edges of a bulk crystal in our DFT code (24 atoms): 6 s on 16 vCPUs (AMD EPYC).", "HSE06 band edges of a bulk crystal in our DFT code (24 atoms): 15 s on 16 vCPUs (AMD EPYC).", "r²SCAN+rVV10 relaxation of a slab in our DFT code, 3 runs (48 to 132 atoms): 59 to 668 s each on 16 vCPUs (Intel Xeon).", "r²SCAN+rVV10 single point of a slab in our DFT code, 3 runs (48 to 132 atoms): 47 to 178 s each on 16 vCPUs (Intel Xeon)."]}